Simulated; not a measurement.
{"series": "Adsorption of iPrOH on metals with adsorbed O", "what_changes": "the metal, with its usual cover of O", "about": "These values are gathered from the members' own records, and the series may have further members that aren't given here. A pair of members is compared in the methods that have both. The methods disagree on it if two put it in opposite orders, each by more than any stated margin, and it's otherwise too close to tell if one is within that margin. Signs are counted likewise. A percentage is null where the mean size is within the margin. Agreement between methods doesn't show that they're right.", "quantities": [{"quantity": "adsorption energy, in eV", "methods_and_checks": ["Plane-wave PAW DFT, with one adsorbate in a periodic slab's cell. A learned potential proposed the poses, r²SCAN+rVV10 relaxed the best, and the other functionals took its lowest structure, which they relaxed again on metals and left as it was elsewhere, so another form may be lower in them. Each value is for the lowest structure found in which the adsorbate stays whole, counted from the clean slab and the free adsorbate, and is negative for binding. A member that reacted in every start, or in effect in its lowest structure, is missing. Reactions weren't searched for and no barrier was calculated, so a member with no remark on a lower product may be only metastable too. Members can also differ in their cell, as each one's coverage shows, and unlike surfaces in their slab's thickness and in how fully they're ended."], "members": [{"member": "Mo(110), with half a layer of O in threefold hollows (2×1)", "note": "0.9 per nm²; O bonded to the surface's Mo at 2.35 Å; its class is unchecked against measurements", "r²SCAN+rVV10": -1.21, "rev-vdW-DF2": -1.04, "vdW-DF2": -0.86}, {"member": "Ru(0001), with a quarter layer of O in hcp hollows (2×2)", "note": "1.0 per nm²; O bonded to the surface's Ru at 2.19 Å, hydrogen-bonded; its class is unchecked against measurements", "r²SCAN+rVV10": -1.32, "rev-vdW-DF2": -1.12, "vdW-DF2": -0.95}, {"member": "W(110), with half a layer of O in threefold hollows (2×1)", "note": "0.9 per nm²; O bonded to the surface's W at 2.21 Å; its class is unchecked against measurements", "r²SCAN+rVV10": -1.11, "rev-vdW-DF2": -0.97, "vdW-DF2": -0.82}, {"member": "Ir(111), with a quarter layer of O in fcc hollows (2×2)", "note": "1.0 per nm²; O bonded to the surface's Ir at 2.17 Å, hydrogen-bonded; its class is unchecked against measurements", "r²SCAN+rVV10": -1.23, "rev-vdW-DF2": -1.01, "vdW-DF2": -0.78}], "agreement": {"margin": 0.05, "all methods": {"on_each_member's_sign": {"agree": 4, "disagree": 0}, "on_each_pair's_order": {"agree": 3, "disagree": 0, "too_close_to_tell": 3}}, "rev-vdW-DF2 against r²SCAN+rVV10": {"on_each_member's_sign": {"agree": 4, "disagree": 0}, "on_each_pair's_order": {"agree": 4, "disagree": 0, "too_close_to_tell": 2}, "mean_difference": 0.182, "mean_absolute_difference_as_percent_of_the_mean_size": 15.0, "mean_absolute_difference_in_changes_between_members_as_percent_of_their_mean_size": 41.5}, "vdW-DF2 against r²SCAN+rVV10": {"on_each_member's_sign": {"agree": 4, "disagree": 0}, "on_each_pair's_order": {"agree": 3, "disagree": 0, "too_close_to_tell": 3}, "mean_difference": 0.365, "mean_absolute_difference_as_percent_of_the_mean_size": 30.0, "mean_absolute_difference_in_changes_between_members_as_percent_of_their_mean_size": 76.9}}}]}